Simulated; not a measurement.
{"series": "B at the Σ7 (21-30)[0001] symmetric tilt boundary of hcp metals", "what_changes": "the host", "about": "These values are gathered from the members' own records, and the series may have further members that aren't given here. A pair of members is compared in the methods that have both. The methods disagree on it if two put it in opposite orders, each by more than any stated margin, and it's otherwise too close to tell if one is within that margin. Signs are counted likewise. A percentage is null where the mean size is within the margin. Agreement between methods doesn't show that they're right.", "quantities": [{"quantity": "segregation energy, in eV: the guest's lowest form at the boundary less its lowest in the bulk, so negative where it's bound", "methods_and_checks": [{"for": ["Co"], "about": "In our tests on 14 cases in metals, twice the area moved the lowest segregation energy by 0.04 eV on average (6% of the mean size, and at most 0.20 eV), and the change in the work of separation by 0.05 eV on average (5% of the mean size, and at most 0.39 eV). Harder searches on other potentials found a form over 0.05 eV lower, in the bulk or at the boundary, in none of 40 random cases, and on the faces in 1 of 40. This sort missed its lab check, of segregation energies in metals. Differences between guests' enthalpies in one metal were off by 0.43 eV, or 139% of their measured size. The median of three of our higher-energy boundaries stood for a polycrystal. Ours is the lowest site's energy at 0 K, while a measurement is made hot, and averages over many sites."}, {"for": ["Ru"], "about": "r²SCAN relaxations, from a learned potential's search, with the other methods as single points on those structures, scaled to their own lattices. They're at 0 K, with one guest in a small periodic cell. In our tests on 14 cases in metals, twice the area moved the lowest segregation energy by 0.04 eV on average (6% of the mean size, and at most 0.20 eV), and the change in the work of separation by 0.05 eV on average (5% of the mean size, and at most 0.39 eV). Harder searches on other potentials found a form over 0.05 eV lower, in the bulk or at the boundary, in none of 40 random cases, and on the faces in 1 of 40. This sort missed its lab check, of segregation energies in metals. Differences between guests' enthalpies in one metal were off by 0.43 eV, or 139% of their measured size. The median of three of our higher-energy boundaries stood for a polycrystal. Ours is the lowest site's energy at 0 K, while a measurement is made hot, and averages over many sites."}], "members": [{"member": "Co"}, {"member": "Ru", "r²SCAN": -1.95, "PBEsol": -2.08, "RPBE": -1.76}]}, {"quantity": "change in the ideal work of separation, in eV for each guest, when the boundary is parted into two free faces, with the guest in its lowest form on or just under either face", "methods_and_checks": [{"for": ["Co"], "about": "In our tests on 14 cases in metals, twice the area moved the lowest segregation energy by 0.04 eV on average (6% of the mean size, and at most 0.20 eV), and the change in the work of separation by 0.05 eV on average (5% of the mean size, and at most 0.39 eV). Harder searches on other potentials found a form over 0.05 eV lower, in the bulk or at the boundary, in none of 40 random cases, and on the faces in 1 of 40. This sort passed its lab check, of the sign of a guest's effect on cohesion in metals. Most of those measurements are loose, and the size of the change is unchecked."}, {"for": ["Ru"], "about": "r²SCAN relaxations, from a learned potential's search, with the other methods as single points on those structures, scaled to their own lattices. They're at 0 K, with one guest in a small periodic cell. In our tests on 14 cases in metals, twice the area moved the lowest segregation energy by 0.04 eV on average (6% of the mean size, and at most 0.20 eV), and the change in the work of separation by 0.05 eV on average (5% of the mean size, and at most 0.39 eV). Harder searches on other potentials found a form over 0.05 eV lower, in the bulk or at the boundary, in none of 40 random cases, and on the faces in 1 of 40. This sort passed its lab check, of the sign of a guest's effect on cohesion in metals. Most of those measurements are loose, and the size of the change is unchecked."}], "members": [{"member": "Co"}, {"member": "Ru", "note": "In r²SCAN, PBEsol and RPBE, on the faces, the cell without the guest is magnetic, which may be an artefact.", "r²SCAN": 0.13, "PBEsol": 0.09, "RPBE": 0.18}]}]}